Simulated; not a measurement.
{"material": "P-6m2 TaN(10-11) on R3m BaTiO₃(11-20)", "family": "metals on semiconductors and insulators", "design": {"substrate": "BaTiO3 R3m", "film": "TaN P-6m2", "fit": 1}, "method": "One abrupt interface between two stoichiometric slabs in vacuum, at 0 K, with the film strained to the substrate. Indices are on the axes of each space group's standard setting. Each crystal was relaxed beforehand in r²SCAN+rVV10 in VASP. The learned potential PET-MAD ranked its faces and endings, and with D3 chose the arrangement, and but for magnetic metals and some other magnets set the film's thinning and inner displacements and each slab's far face, which DFT holds as they are. r²SCAN+rVV10 in our DFT code (PAW, 480 eV, dipole correction) relaxed up to 6 Å on each side of the interface, and the same atoms of each slab alone, for up to three pairs of endings. The values are those of the pair with the highest work of separation less the cost of its two cuts, which is the potential's less what the bare slabs gain in DFT. Band edges are those of the unstrained bulk crystals in HSE06, plus any spin–orbit shift from r²SCAN in VASP, lined up by the atoms' potentials in each slab's middle, and followed to the interface along any field there.", "check_against_measurements": {"summary": "The barriers were compared with published measurements on 249 pairs, whatever face was measured and with a pair's two barriers related by its measured gap, and were 0.45 eV off for electrons and 0.53 for holes (root mean square), with the largest misses on wide gaps. Their differences between two substrates under one metal beat predicting none, though for electrons only narrowly without the gaps of over 5 eV, but those between two metals on one substrate didn't: they were 0.44 eV off against 0.38, though 70% of those measured at 0.2 eV or more had the right sign. The works were compared with those of 62 pairs, mostly from liquid drops on ceramics or glass and then raised by 28% (the median by which the solid metals' calculated surface energies exceed their liquids' measured surface tensions), and were 0.76 J/m² too high on average, most of all on nitrides, SiC and diamond, and their differences were worse than predicting none (1.04 against 0.54 J/m²). The dipole is unchecked. Where two metals' barriers were calculated to differ by 0.65 eV or more, the measured difference was typically a third of that, so a ranking of metals is the calculation's, and may not hold in real contacts. The 25 electron barriers that were calculated at 0.6 eV or less, with 1.5 eV or more for holes, were 0.5 eV too low on average. About a fifth of the library was added after this comparison: most of its magnets, ordered alloys and semimetals, every crystal of over 24 atoms, and those with Pr, Nd or a noble gas. Eleven electron barriers with those metals, seven of them Cr's, were then 0.77 eV off, or 0.43 without Cr on BN, which was 2.2 eV too low. Three more were stopped unfinished.", "properties": {"electron barrier": {"bar": "missed, with an error in a change of substrate of 0.63 eV, against a bar of 0.40 and 1.31 for predicting no change", "least_change_taken_as_resolved": "0.65 eV"}, "hole barrier": {"bar": "missed, with an error in a change of substrate of 0.80 eV, against a bar of 0.40 and 1.71 for predicting no change", "least_change_taken_as_resolved": "0.8 eV"}}, "failed": {"a barrier's change between two metals on one substrate": "an error of 0.44 eV, against a bar of 0.40 and 0.38 for predicting no change", "work of separation": "an error in a change of 1.04 J/m², against a bar of 0.45 and 0.54 for predicting no change"}}, "known_limit": "Against measurements of liquid metals on crystals with a gap, this method's works of separation did worse than predicting no change. They are those of ideal, clean faces, and can be many times the measured ones, above all on diamond, SiC and nitrides.", "warnings": ["Nothing tests how far the two crystals would react in time, or whether this interface could be grown. Other faces, endings or oxygen contents can give very different values."], "caution": "Some of these results are doubtful; see the notes after them.", "substrate": {"formula": "BaTiO3", "space_group": "R3m", "lattice_lengths_A": [5.654, 5.654, 6.944], "face": "(11-20)", "cells_in_the_ending": 1, "outer_planes_before_relaxing": "O, BaTiO at 1.4 Å, O₂ at 2.8 Å (the cut goes through a plane of O₂, and leaves it partly filled, with O)", "on_the_relaxed_bare_face": "each element's outermost atom lies at a depth of 0.0 Å for O, 1.0 Å for Ba and 1.2 Å for Ti", "hse06_gap_eV": 3.67, "r2scan_rvv10_gap_without_spin_orbit_coupling_eV": 2.6, "spin_orbit_coupling_included": true, "bare_ionisation_energy_eV": 7.01, "bare_electron_affinity_eV": 3.35}, "film": {"formula": "TaN", "space_group": "P-6m2", "lattice_lengths_A": [2.931, 2.931, 2.881], "face": "(10-11)", "cells_in_the_ending": 1, "outer_planes_before_relaxing": "Ta, N at 0.3 Å, Ta at 1.9 Å, N at 2.2 Å", "on_the_relaxed_bare_face": "each element's outermost atom lies at a depth of 0.0 Å for Ta and 0.4 Å for N", "note": "The lattice lengths are the unstrained crystal's, and the bare levels the strained film's.", "bare_work_function_eV": 4.15}, "fit": "4 cells of TaN(10-11) on 2 of BaTiO₃(11-20), with [2-1-1-3] along [1-10-1], in 45.3 Å² and 126 atoms; the film is strained by +3.5% and −2.6% in the plane and +0.2% along its normal", "values": {"electron_barrier_eV": 0.25, "hole_barrier_eV": 3.42, "work_of_separation_J_per_m2": 2.72, "shortest_distance_across_A": 1.91, "interface_dipole_eV": 0.56}, "standard_errors": {"electron_barrier_eV": 0.2, "hole_barrier_eV": 0.2, "interface_dipole_eV": 0.2}, "definitions": {"electron_barrier_eV": "The substrate's conduction edge less the Fermi level.", "hole_barrier_eV": "The Fermi level less the substrate's valence edge.", "work_of_separation_J_per_m2": "The energy to part the interface into two relaxed slabs, with the film still strained.", "shortest_distance_across_A": "The shortest distance between an atom of the substrate and one of the film.", "interface_dipole_eV": "How far joining raises the film's levels against the substrate's, from where a common vacuum level puts them.", "standard_errors": "Rough allowances for tied endings, a field in a slab, charge in r²SCAN's bands or a semimetal's gap on the k-mesh. They aren't statistical, and leave out the method's own error."}, "search": ["the learned potential PET-MAD, with D3's dispersion, relaxed 32 placings, and has a work of separation of 2.55 J/m² for this one", "BaTiO₃ ends, before relaxing and in one cell of its face, in O, BaTiO at 1.4 Å, O₂ at 2.8 Å (the cut goes through a plane of O₂, and leaves it partly filled, with O)", "TaN ends, before relaxing and in one cell of its face, in Ta, N at 0.3 Å, Ta at 1.9 Å, N at 2.2 Å"], "other_endings": [], "bonding": "shortest distance across 1.91 Å (Ta–O, the film's atom first); contacts within 1.17 times their covalent radii and 0.7 Å of both atoms' shortest: Ta–O 8.8 per nm² at 1.91–2.17 Å, N–Ba 2.2 per nm² at 3.34 Å", "structure": {"cell_A": [[4.002, 0.0, 0.0], [0.031, 11.329, 0.0], [0.0, 0.0, 46.08]], "symbols": "O Ba Ti O O O Ba Ti O O O Ba Ti O O O Ba Ti O O O Ba Ti O O O Ba Ti O O O Ba Ti O O O Ba Ti O O O Ba Ti O O O Ba Ti O O O Ba Ti O O O Ba Ti O O O Ba Ti O O O Ba Ti O O N Ta N Ta N Ta N Ta N Ta N Ta N Ta N Ta N Ta N Ta N Ta N Ta N Ta N Ta N Ta N Ta N Ta N Ta N Ta N Ta N Ta N Ta N Ta N Ta N Ta N Ta N Ta N Ta", "substrate_atoms": 70, "positions_from_the_learned_potential_A": [[1.98, 4.23, 6.7], [4.0, 5.64, 7.73], [2.0, 3.03, 7.96], [3.96, 2.67, 7.88], [1.97, 4.16, 9.37], [1.96, 1.24, 9.22], [4.01, 2.82, 10.73], [2.06, 0.08, 10.68], [3.94, 5.61, 10.68], [1.96, 1.34, 12.1], [1.97, 4.17, 12.13], [4.01, 5.66, 13.53], [2.05, 2.89, 13.53], [3.94, 2.77, 13.53], [1.97, 4.17, 14.92], [1.96, 1.34, 14.96], [4.01, 2.83, 16.35], [2.04, 0.05, 16.35], [3.95, 5.6, 16.35], [1.96, 1.34, 17.75], [1.97, 4.17, 17.79], [4.01, 5.66, 19.18], [2.05, 2.89, 19.18], [3.94, 2.77, 19.18], [1.98, 4.2, 20.62], [1.99, 1.39, 20.69], [4.0, 2.77, 21.97], [2.02, 11.29, 22.0], [4.01, 5.57, 22.06], [1.97, 1.38, 23.73], [2.04, 4.05, 23.48], [3.8, 5.76, 24.89], [2.01, 2.89, 24.89], [3.92, 2.51, 25.58], [1.71, 4.46, 26.0], [1.99, 9.9, 6.7], [4.01, 11.31, 7.73], [2.02, 8.7, 7.96], [3.98, 8.33, 7.88], [1.99, 9.82, 9.37], [1.97, 6.91, 9.22], [4.02, 8.49, 10.73], [2.07, 5.74, 10.68], [3.96, 11.28, 10.68], [1.98, 7.0, 12.1], [1.98, 9.83, 12.13], [4.03, 11.33, 13.53], [2.06, 8.55, 13.53], [3.96, 8.44, 13.53], [1.98, 9.83, 14.92], [1.98, 7.0, 14.96], [4.02, 8.49, 16.35], [2.05, 5.72, 16.35], [3.96, 11.27, 16.35], [1.98, 7.0, 17.75], [1.98, 9.83, 17.79], [4.03, 11.33, 19.18], [2.06, 8.55, 19.18], [3.96, 8.44, 19.18], [2.0, 9.88, 20.63], [1.99, 7.01, 20.66], [3.99, 8.46, 21.95], [1.95, 5.65, 21.97], [4.02, 11.32, 22.07], [1.98, 6.98, 23.45], [2.06, 9.94, 23.44], [0.09, 11.18, 24.79], [1.88, 8.42, 24.69], [0.07, 8.41, 24.68], [2.22, 9.54, 26.32], [1.83, 9.52, 39.38], [3.95, 8.62, 39.12], [3.93, 10.28, 37.55], [1.93, 9.46, 37.24], [0.95, 8.25, 35.63], [3.97, 10.26, 35.33], [2.98, 9.05, 33.75], [0.99, 8.23, 33.43], [1.02, 9.85, 31.87], [3.02, 9.02, 31.54], [2.06, 7.8, 29.96], [1.04, 9.84, 29.64], [0.11, 8.61, 28.13], [2.1, 7.9, 27.68], [2.81, 1.02, 39.38], [0.93, 0.12, 39.12], [0.91, 1.78, 37.55], [2.91, 0.97, 37.24], [1.95, 11.08, 35.63], [0.94, 1.77, 35.33], [3.96, 0.55, 33.75], [1.99, 11.07, 33.43], [1.99, 1.36, 31.87], [3.99, 0.55, 31.54], [3.05, 10.66, 30.0], [2.01, 1.35, 29.6], [1.01, 0.11, 28.11], [3.01, 10.65, 27.81], [3.81, 3.85, 39.38], [1.94, 2.96, 39.12], [1.91, 4.61, 37.55], [3.91, 3.8, 37.24], [2.93, 2.59, 35.63], [1.95, 4.6, 35.33], [0.97, 3.39, 33.75], [2.97, 2.57, 33.43], [3.02, 4.18, 31.86], [1.02, 3.37, 31.53], [0.03, 2.15, 29.96], [3.08, 4.15, 29.59], [2.1, 2.86, 28.11], [0.01, 2.11, 27.64], [0.82, 6.68, 39.38], [2.94, 5.79, 39.12], [2.92, 7.45, 37.55], [0.92, 6.63, 37.24], [3.94, 5.42, 35.63], [2.96, 7.43, 35.33], [1.98, 6.22, 33.75], [3.98, 5.4, 33.43], [4.02, 7.01, 31.87], [2.02, 6.2, 31.53], [1.08, 4.97, 29.98], [0.07, 7.01, 29.6], [3.19, 5.78, 28.08], [1.2, 5.0, 27.75]], "relaxed_positions_A": [[1.98, 4.23, 6.7], [4.0, 5.64, 7.73], [2.0, 3.03, 7.96], [3.96, 2.67, 7.88], [1.97, 4.16, 9.37], [1.96, 1.24, 9.22], [4.01, 2.82, 10.73], [2.06, 0.08, 10.68], [3.94, 5.61, 10.68], [1.96, 1.34, 12.1], [1.97, 4.17, 12.13], [4.01, 5.66, 13.53], [2.05, 2.89, 13.53], [3.94, 2.77, 13.53], [1.97, 4.17, 14.92], [1.96, 1.34, 14.96], [4.01, 2.83, 16.35], [2.04, 0.05, 16.35], [3.95, 5.6, 16.35], [1.96, 1.34, 17.75], [1.97, 4.17, 17.79], [4.01, 5.66, 19.18], [2.05, 2.89, 19.18], [3.94, 2.77, 19.18], [1.98, 4.21, 20.61], [1.99, 1.39, 20.69], [3.99, 2.78, 21.99], [2.0, 11.3, 21.97], [4.0, 5.57, 22.06], [1.98, 1.4, 23.7], [2.01, 4.06, 23.49], [3.81, 5.72, 24.82], [2.01, 2.85, 24.91], [3.93, 2.6, 25.54], [1.72, 4.47, 26.02], [1.99, 9.9, 6.7], [4.01, 11.31, 7.73], [2.02, 8.7, 7.96], [3.98, 8.33, 7.88], [1.99, 9.82, 9.37], [1.97, 6.91, 9.22], [4.02, 8.49, 10.73], [2.07, 5.74, 10.68], [3.96, 11.28, 10.68], [1.98, 7.0, 12.1], [1.98, 9.83, 12.13], [4.03, 11.33, 13.53], [2.06, 8.55, 13.53], [3.96, 8.44, 13.53], [1.98, 9.83, 14.92], [1.98, 7.0, 14.96], [4.02, 8.49, 16.35], [2.05, 5.72, 16.35], [3.96, 11.27, 16.35], [1.98, 7.0, 17.75], [1.98, 9.83, 17.79], [4.03, 11.33, 19.18], [2.06, 8.55, 19.18], [3.96, 8.44, 19.18], [2.01, 9.89, 20.62], [1.98, 7.01, 20.66], [3.99, 8.46, 21.96], [1.95, 5.65, 21.95], [4.04, 11.32, 22.06], [1.98, 7.0, 23.44], [2.07, 9.92, 23.45], [0.07, 11.2, 24.76], [1.88, 8.45, 24.7], [0.06, 8.41, 24.73], [2.24, 9.58, 26.33], [1.89, 9.57, 39.42], [4.01, 8.68, 39.16], [3.99, 10.33, 37.59], [1.99, 9.52, 37.29], [1.01, 8.31, 35.67], [4.03, 10.32, 35.38], [3.05, 9.11, 33.8], [1.05, 8.29, 33.48], [1.06, 9.91, 31.91], [3.06, 9.09, 31.58], [2.1, 7.86, 29.99], [1.07, 9.91, 29.69], [0.14, 8.68, 28.18], [2.15, 7.97, 27.75], [2.87, 1.07, 39.42], [0.99, 0.18, 39.16], [0.97, 1.84, 37.59], [2.97, 1.02, 37.29], [2.02, 11.14, 35.67], [1.0, 1.82, 35.38], [4.02, 0.61, 33.8], [2.06, 11.12, 33.48], [2.05, 1.42, 31.9], [4.04, 0.6, 31.58], [3.08, 10.72, 30.02], [2.06, 1.42, 29.66], [1.03, 0.16, 28.18], [3.04, 10.72, 27.83], [3.88, 3.91, 39.42], [2.0, 3.01, 39.16], [1.98, 4.67, 37.59], [3.98, 3.86, 37.29], [2.99, 2.64, 35.67], [2.01, 4.65, 35.38], [1.03, 3.44, 33.8], [3.03, 2.62, 33.48], [3.07, 4.24, 31.89], [1.07, 3.43, 31.57], [0.07, 2.21, 29.98], [3.13, 4.21, 29.62], [2.15, 2.92, 28.15], [0.04, 2.11, 27.65], [0.88, 6.74, 39.42], [3.01, 5.84, 39.16], [2.98, 7.5, 37.59], [0.98, 6.69, 37.29], [4.0, 5.48, 35.67], [3.02, 7.49, 35.38], [2.04, 6.27, 33.8], [4.04, 5.46, 33.48], [4.08, 7.07, 31.89], [2.08, 6.25, 31.57], [1.14, 5.03, 29.99], [0.11, 7.07, 29.65], [3.24, 5.84, 28.11], [1.26, 5.09, 27.76]], "largest_force_eV_per_A": 0.058}, "notes_on_the_results": {"warnings": ["BaTiO₃'s bare levels, and so the dipole, are those of its partly filled plane, and may be far from a real surface's. So may the line-up, where the crystals hardly bond.", "The Fermi level has reached r²SCAN's own conduction band, whose carriers hold it back, so the barriers are less sure. The edges are read just behind the relaxed atoms."]}, "run_times": ["structure search with the learned potential PET-MAD and D3 (126 atoms): 256 s on 16 vCPUs (AMD EPYC).", "r²SCAN+rVV10 potentials and edges of a bulk crystal in our DFT code (5 atoms): 8 s on 16 vCPUs (Intel Xeon).", "HSE06 band edges of a bulk crystal in our DFT code (5 atoms): 6 s on 16 vCPUs (AMD EPYC).", "r²SCAN+rVV10 relaxation of a slab in our DFT code, 3 runs (56 to 126 atoms): 61 to 493 s each on 16 vCPUs (Intel Xeon).", "r²SCAN+rVV10 single point of a slab in our DFT code, 3 runs (56 to 126 atoms): 97 to 589 s each on 16 vCPUs (Intel Xeon)."]}